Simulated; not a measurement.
{"material": "P6₃/mmc Ti₂AlC(0001) on P-3m1 Bi₄GeTe₇(0001)", "family": "metals on semiconductors and insulators", "design": {"substrate": "Bi4GeTe7", "film": "Ti2AlC", "fit": 1}, "method": "Our DFT code. r²SCAN+rVV10 with PAW at 480 eV and a dipole correction, on two stoichiometric slabs that meet at one interface, in vacuum. A metal's slab is about 12 Å thick, and another's about 18 to 22 Å, or less in the densest crystals. The learned potential PET-MAD, with D3, thins the strained film, relaxes each slab's far face, and searches the placings of a few stored endings. It moves a magnetic metal, and some other magnets, only as a whole, and those thin as a usual metal does. For up to three pairs of endings, DFT then relaxes up to 6 Å on each side of the interface, with the rest of the film rigid, and the same atoms of each slab alone. The values are those of the pair with the highest work of separation less the cost of its two cuts, which is the potential's less what the bare slabs gain in DFT. Band edges are the unstrained bulk crystals' in HSE06, plus spin–orbit shifts from r²SCAN in VASP where an element is as heavy as Cu (in a magnet, only with Se, Br, Te or I). They are lined up by the atoms' potentials in each slab's middle, and followed to the interface along any field there. Where a metal's carriers enter r²SCAN's own bands, they are read just behind the relaxed atoms. The crystals were relaxed once beforehand in VASP's r²SCAN+rVV10, and PET-MAD ranked their faces.", "check_against_measurements": {"summary": "The barriers were compared with published measurements on 249 pairs, whatever face was measured and with a pair's two barriers related by its measured gap, and were 0.45 eV off for electrons and 0.53 for holes (root mean square), with the largest misses on wide gaps. Their differences between two substrates under one metal beat predicting none, though for electrons only narrowly without the gaps of over 5 eV, but those between two metals on one substrate didn't: they were 0.44 eV off against 0.38, though 70% of those measured at 0.2 eV or more had the right sign. The works were compared with those of 62 pairs, mostly from liquid drops on ceramics or glass and then raised by 28% (the median by which the solid metals' calculated surface energies exceed their liquids' measured surface tensions), and were 0.76 J/m² too high on average, most of all on nitrides, SiC and diamond, and their differences were worse than predicting none (1.04 against 0.54 J/m²). The dipole is unchecked. Where two metals' barriers were calculated to differ by 0.65 eV or more, the measured difference was typically a third of that, so a ranking of metals is the calculation's, and may not hold in real contacts. The 25 electron barriers that were calculated at 0.6 eV or less, with 1.5 eV or more for holes, were 0.5 eV too low on average. About a fifth of the library was added after this comparison: most of its magnets, ordered alloys and semimetals, every crystal of over 24 atoms, and those with Pr, Nd or a noble gas. Eleven electron barriers with those metals, seven of them Cr's, were then 0.77 eV off, or 0.43 without Cr on BN, which was 2.2 eV too low. Three more were stopped unfinished.", "properties": {"electron barrier": {"bar": "missed, with an error in a change of substrate of 0.63 eV, against a bar of 0.40 and 1.31 for predicting no change", "least_change_taken_as_resolved": "0.65 eV"}, "hole barrier": {"bar": "missed, with an error in a change of substrate of 0.80 eV, against a bar of 0.40 and 1.71 for predicting no change", "least_change_taken_as_resolved": "0.8 eV"}}, "failed": {"a barrier's change between two metals on one substrate": "an error of 0.44 eV, against a bar of 0.40 and 0.38 for predicting no change", "work of separation": "an error in a change of 1.04 J/m², against a bar of 0.45 and 0.54 for predicting no change"}}, "known_limit": "Against measurements of liquid metals on crystals with a gap, this method's works of separation did worse than predicting no change. They are those of ideal, clean faces, and can be many times the measured ones, above all on diamond, SiC and nitrides.", "no_result": "The band edges of bulk Bi₄GeTe₇ couldn't be calculated, so no DFT was run on the interface. The electrons did not reach self-consistency.", "run_times": ["structure search with the learned potential PET-MAD and D3 (120 atoms): 284 s on 16 vCPUs (AMD EPYC).", "r²SCAN+rVV10 potentials and edges of a bulk crystal in our DFT code (12 atoms): 7 s on 16 vCPUs (AMD EPYC).", "HSE06 band edges of a bulk crystal in our DFT code (12 atoms): 29 s on 16 vCPUs (AMD EPYC).", "a step, with no result: 416 s on 16 vCPUs (AMD EPYC)."]}